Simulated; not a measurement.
{"reaction": "MoCl5 + cyclo[CH2SiH2CH2SiH2] → Mo(CH2SiH2CH2SiH2Cl)Cl4", "site": "cyclo[CH2SiH2CH2SiH2] stands for a carbosilane ring of two Si. The surface is a low-k SiOCH.", "what": "Exchange, which opens the ring. It breaks Mo–Cl and Si–C, and makes Mo–C and Si–Cl.", "about": "In area-selective deposition, unwanted growth often starts at a few sites or flaws of the surface that should stay bare. This is one first reaction at such a site, of a precursor, a fragment of one, an inhibitor, a co-reactant or a by-product. The second reactant is a small molecule that stands for one site of a surface, and its other groups only cap the bonds that would go on into the solid. It's free in the gas, so it lacks the solid's stiffness, crowding and neighbouring sites, and a cap that bends round and binds can set a value or a trend. Each molecule is taken as a monomer, though some dimerise, as many of Al's do. The entropies and rates are those of two free molecules, so they don't give a chance of sticking to a surface. The reaction was listed by rule, so the same pair may react faster in another way, and its molecules may never have been made. A complex may be held by a cap, and needn't be the lowest. Formulas show which atoms were joined at the start, and no multiple bonds.", "method": {"program": "PySCF 2.15.1, in Gaussian basis sets with density fitting. Elements beyond Kr have scalar-relativistic core potentials, and lighter ones no relativity.", "search": "The learned potential OrbMol-v2 searched each molecule's shapes, conformers and spins. It sought the path from random guesses with the bonds half made, and by drawing the free molecules together, and followed each saddle down on both sides. Isomers of one complex are taken to interconvert freely.", "structures": "The lowest few forms of each molecule and the lowest path's saddles were relaxed in ωB97X-D3(BJ), in def2-TZVP with def2-SVP on C and H. So were that path's intermediates, and the reactants' complex and the deepest one where the potential binds them by over 34 kJ/mol, in one whole spin. That functional also gave the harmonic vibrations (by finite differences), the dipoles, the Mayer bond orders and the Hirshfeld charges, whose free atoms are spherical, spin-restricted Hartree–Fock ones. A structure that is marked as repeated is ωB97X-V's instead, as are its vibrations.", "energies": "Single points on those structures in def2-TZVPD, with no counterpoise correction. ωB97M-V is the main method, and each molecule has the spin that is lowest in it. Open shells are unrestricted, and so is a singlet saddle, pair's complex or molecule with a partly filled d shell, where ωB97X-D3(BJ) finds that lower. Those states were tested for stability only in that functional, from which the others start. The d⁰ molecules of Cr, Ru and Os were tested too, unless a doubt says otherwise, but are taken as open shells only where all four functionals prefer that by 8 kJ/mol or more, since exact exchange favours it. Other singlet molecules are restricted and untested. r²SCAN has no exact exchange, and usually puts barriers too low. Spin–orbit coupling is left out, but for the levels of free O, OH and halogen atoms, which are from separate first-order PBE0 runs in our DFT code.", "thermal_terms": "Ideal gases at 1 bar, of rigid rotors with unscaled harmonic vibrations, each in one conformer. The entropy of modes under about 100 cm⁻¹ is damped by Grimme's formula. All the methods share these terms.", "rates": "Transition-state theory from the free reactants over each saddle, with Eckart's tunnelling. That is in series with their meeting, as hard spheres 5 Å across, and with the products' parting, by detailed balance with such a meeting (or for a single product, with its falling apart at kT/h). They're forward rates, in the limit of high pressure, with any complex in a steady state. An error of 10 kJ/mol changes one eightfold at 300 °C. The shared entropies' error can be tenfold too, and isn't in the spread."}, "known_errors": ["Against measurements on small molecules, ωB97M-V missed three of our five marks. Its reaction enthalpies are off by 7 kJ/mol on average (8%) in 27 cases with no transition metal, which passed, and by 20 (24%) in 14 with one, which missed. Its 16 rates of abstraction are off threefold on average, which passed. Its 12 other rates are off twentyfold, and their changes between like cases by 106%, which missed. The worst are its only two of transition metals: Ti(NMe2)4 with NH3 is ten million times too slow, for no known reason, and Fe(CO)4 with H2, which changes spin, 20,000 times too fast. Its 20 activation energies are off by 7 kJ/mol (42%), which missed. In that order CCSD(T), which lacks that Ti case, is off by 6%, 16%, elevenfold, eightfold and 21%. Four more cases have no calculated rate. Nearly all the rates are of silanes and germanes, and none is of Mo, W, Ru, Rh or Ir, nor of an exchange between centres, a silylation, an addition to an oxo or a transfer of O.", "In 47 random cases with a rate, most of them small, a separate search from other random starts gave one over ten times higher in 1 (2%), by 300,000 times, and over ten times lower in 2.", "DFT refines only the potential's lowest saddle for a stage, unless that fails. ", "No site's model was checked against a measurement on a surface. So a small difference between two sites may be chance."], "molecules": {"MoCl5": {"spin": "doublet", "reacting_bonds": ["Mo–Cl 2.28 Å, order 1.13"], "charges_e": ["Mo +0.65"], "dipole_D": 1.23, "symmetry_number": 2}, "cyclo[CH2SiH2CH2SiH2]": {"spin": "singlet", "reacting_bonds": ["Si–C 1.89 Å, order 1.03"], "charges_e": ["Si +0.34"], "dipole_D": 0.4, "symmetry_number": 2}, "Mo(CH2SiH2CH2SiH2Cl)Cl4": {"spin": "doublet", "reacting_bonds": ["Mo–C 2.04 Å, order 1.14", "Si–Cl 2.06 Å, order 1.12"], "charges_e": ["Mo +0.66", "Si +0.33"], "dipole_D": 1.3, "symmetry_number": 1}}, "the_parted_bond_in_the_product": "Mo–Cl 6.57 Å, order 0.00", "reaction_enthalpy_at_298_K_kJ_mol": {"ωB97M-V": -131.4, "PW6B95-D3(BJ)": -122.1, "PBE0-D3(BJ)": -124.4, "r²SCAN-D4": -113.0, "range": "18.4 kJ/mol, 15% of their mean size", "signs": "agree"}, "of_which_zero_point_kJ_mol": 7.8, "reaction_entropy_at_298_K_J_mol_K": -165.2, "ωB97M-V_reaction_free_energy_at_1_bar_kJ_mol": {"100 °C": -68.7, "200 °C": -50.7, "300 °C": -32.6, "400 °C": -14.5}, "paths": [{"whole_spin": "doublet", "tries": 128, "path": "The lowest found. A lower one may exist.", "stages": [{"repeated": "So it was repeated in ωB97X-V, which gave any structure and vibrations here. ", "saddle_between": "the reactants' complex and the product, by descents on the potential, whose saddle is like this one", "imaginary_mode_cm-1": "258i", "enthalpy_over_the_free_reactants_at_298_K_kJ_mol": {"ωB97M-V": 73.7, "PW6B95-D3(BJ)": 65.3, "PBE0-D3(BJ)": 69.1, "r²SCAN-D4": 79.5, "range": "14.2 kJ/mol, 20% of their mean size", "signs": "agree"}, "of_which_zero_point_kJ_mol": 3.7, "entropy_at_298_K_J_mol_K": -186.0, "parting": ["Mo–Cl 2.48 Å, order 0.71", "Si–C 2.20 Å, order 0.51"], "forming": ["Mo–C 2.26 Å, order 0.73", "Si–Cl 2.53 Å, order 0.42"], "other_bonds_between_the_two": ["Cl–Si 2.91 Å, order 0.14"], "charge_on_the_first_reactants_atoms_e": -0.07, "spin_on_them": 1.0, "structure_Å": "Mo 0.00 0.00 0.00; Cl -0.78 1.74 -1.35; Cl -1.66 -1.32 -0.70; Cl 1.77 -0.17 -1.38; Cl 0.92 -1.64 1.33; Cl -1.59 0.52 1.83; C 1.02 1.62 1.20; H 1.68 2.18 0.53; H 1.56 0.70 1.51; Si -0.79 2.87 1.33; H 0.01 3.87 0.57; H -2.17 2.97 0.83; C -0.48 3.22 3.14; H -1.23 2.78 3.82; H -0.35 4.29 3.33; Si 1.10 2.24 3.04; H 2.34 3.04 3.15; H 1.16 1.05 3.92"}]}], "rates": {"°C": [100, 200, 300, 400], "log10_rate_constant_cm3_per_molecule_and_s": {"ωB97M-V": [-26.5, -24.1, -22.6, -21.4], "PW6B95-D3(BJ)": [-25.3, -23.2, -21.8, -20.8], "PBE0-D3(BJ)": [-25.8, -23.6, -22.2, -21.1], "r²SCAN-D4": [-27.3, -24.8, -23.1, -21.9], "range": [2.0, 1.6, 1.3, 1.1]}, "ωB97M-V_log10_chance_per_collision": [-16.9, -14.6, -13.1, -12.0], "ωB97M-V_limited_at_300_°C_by": "a saddle", "ωB97M-V_tunnelling_factor_at_the_highest_saddle": [1.0, 1.0, 1.0, 1.0]}, "run_times": ["search over shapes, conformers and spins, with the learned potential OrbMol-v2, 3 runs (6 to 18 atoms): 19 to 82 s each on 4 vCPUs (AMD EPYC, Intel Xeon).", "ωB97X-D3(BJ) relaxations and vibrations, and single points in four functionals, in PySCF, 2 runs (6 to 18 atoms): 1,621 to 7,681 s each on 16 vCPUs (AMD EPYC).", "ωB97X-D3(BJ) relaxations and vibrations, and single points in four functionals, in PySCF (12 atoms): 348 s on 4 vCPUs (AMD EPYC).", "search for a reaction's path, with the learned potential OrbMol-v2, 2 runs (18 atoms): 450 to 471 s each on 16 vCPUs (AMD EPYC).", "ωB97X-D3(BJ) saddle search and vibrations, and single points in four functionals, in PySCF (18 atoms): 8,100 s on 16 vCPUs (Intel Xeon).", "ωB97X-V saddle search and vibrations, and single points in four functionals, in PySCF (18 atoms): 4,451 s on 32 vCPUs (AMD EPYC)."]}